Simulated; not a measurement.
{"formula": "PbTcO4Cl", "space_group": "Pmn2_1", "property": "Bader charges", "method": {"name": "r²SCAN, with Bader's analysis of the density", "program": "our DFT code", "known_error": "In our tests on over 100 crystals, our DFT code's and VASP's mean charges of an element differed by 0.01 e in the median, and by about 0.3 e at most, in perchlorates, where our DFT code's match a calculation with all the electrons."}, "notes": ["Sites are numbered by element in the order of the structure's list, and are given only where an element's atoms differ by 0.05 e or more.", "A Bader charge is not an oxidation state: in a salt it's usually smaller, and in an alloy it also counts how the atoms share the space.", "Our own script averages the atoms' charges, and gives any maximum of the density on a bond between two like atoms of a non-metal or metalloid to those atoms.", "The values leave out spin–orbit coupling.", "The remaining notes are on the crystal's structure and ground state.", "The gap in r²SCAN is typically 20 to 30% too narrow, by our tests."], "structure": {"cell": {"a": 5.666, "b": 9.381, "c": 4.554}, "sites": [["Pb", "2a", 0, 0.1781, 0], ["Tc", "2a", 0, 0.6291, 0.0085], ["O", "2a", 0, 0.4558, 0.8907], ["O", "2a", 0, 0.628, 0.3803], ["O", "4b", 0.2489, 0.2816, 0.3973], ["Cl", "2a", 0, 0.9639, 0.4367]], "relaxed_in": "r²SCAN", "starting_structure": "a guess, made by putting other elements into another crystal's structure, and relaxing or resizing it with learned potentials"}, "values": {"mean_charges_e": {"Pb": 1.51, "Tc": 2.63, "O": -0.86, "Cl": -0.68}, "charges_of_unlike_sites_e": {"O1": -0.85, "O2": -0.81, "O3": -0.9}, "mean_basin_volumes_Å3": {"Pb": 22.1, "Tc": 10.4, "O": 15.0, "Cl": 28.6}}, "ground_state": {"method": "r²SCAN", "program": "our DFT code", "energy_above_hull_meV_per_atom": 0, "magnetic_order": "none"}, "run_times": {"this_property": ["Our DFT code, r²SCAN single point with Bader charges (14 atoms, 150 k-points): 45 s on 4 vCPUs (Intel Xeon)."]}}